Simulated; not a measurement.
{"material": "amorphous Si₅₇Al₃₈Ti₅ oxide", "family": "silicate, aluminate and oxynitride glasses", "design": {"Al": 38, "Mg": 0, "Sr": 0, "La": 0, "Y": 0, "Sc": 0, "Ta": 0, "Ti": 5, "nitrogen": 0}, "nominal_atomic_percent": {"Si": 20.29, "Al": 13.52, "Ti": 1.78, "O": 64.41}, "method": "One small cell of this glass, which a learned potential quenched from the melt. r²SCAN in the DFT code relaxed the atoms without spin, in a cell whose volume the potential had set, and HSE06 was run on the result. A gap lies between a cell's highest filled and lowest empty levels at Γ, so tail and defect states count. The formation energy is from the elements' crystals and O₂ and N₂ molecules, with no correction. The quench is many orders of magnitude faster than any real melt's, and the glass has no hydrogen or pores, so a deposited film may be denser or lighter. This composition may crystallise or unmix when it is really melted.", "check_against_measurements": "None of these values has been checked against measurements.", "atoms_in_the_cell": {"Al": 10, "O": 51, "Si": 16, "Ti": 2}, "shows_crystalline_order": false, "formation_energy_ev_per_atom": -2.979, "r2scan_gap_ev": 4.278, "hse06_gap_ev": 5.641, "relaxation": {"converged": true, "steps": 8, "energy_change_ev": -0.086, "largest_force_left_ev_per_angstrom": 0.036}, "structure_from_the_learned_potential": {"cubic_cell_side_angstrom": 10.372, "positions_angstrom": {"Al": [[10.349, 0.764, 6.315], [7.096, 1.543, 8.604], [1.724, 1.517, 3.815], [0.479, 9.15, 4.619], [1.452, 4.254, 5.814], [5.32, 1.979, 4.111], [7.153, 10.17, 3.547], [7.897, 9.5, 6.67], [9.729, 10.332, 9.239], [5.706, 8.223, 5.564]], "O": [[1.571, 2.861, 6.837], [9.336, 1.887, 5.514], [5.699, 5.606, 7.766], [6.785, 9.73, 5.258], [3.003, 5.59, 3.274], [1.638, 7.643, 4.352], [8.518, 0.953, 3.098], [10.28, 8.771, 8.806], [10.344, 9.406, 2.993], [4.437, 1.239, 5.407], [2.511, 5.645, 5.925], [8.264, 0.202, 8.097], [5.69, 0.592, 2.904], [0.458, 0.96, 8.075], [4.561, 3.22, 7.056], [9.561, 9.487, 5.928], [9.107, 4.412, 1.155], [0.441, 5.653, 2.885], [9.719, 0.185, 0.598], [6.562, 4.874, 0.133], [4.28, 6.552, 0.171], [2.015, 3.32, 4.166], [8.335, 6.134, 3.07], [6.309, 7.111, 4.424], [1.612, 8.005, 6.9], [2.036, 2.602, 9.564], [3.917, 9.098, 0.905], [2.106, 7.374, 1.644], [6.144, 6.835, 1.834], [2.333, 7.897, 9.452], [3.035, 0.765, 2.935], [2.831, 3.704, 1.46], [7.614, 8.712, 2.792], [10.259, 4.885, 6.316], [0.477, 6.229, 8.518], [6.659, 7.247, 9.559], [4.003, 7.954, 5.752], [0.51, 1.589, 2.588], [4.307, 3.944, 9.5], [3.139, 1.036, 7.751], [4.194, 1.666, 0.481], [7.803, 1.983, 10.172], [6.73, 8.092, 7.09], [6.964, 2.353, 4.49], [5.726, 0.885, 7.776], [9.308, 4.108, 8.788], [8.338, 6.213, 7.643], [4.549, 3.346, 3.407], [1.255, 0.355, 5.114], [6.773, 3.305, 8.371], [9.146, 3.67, 3.625]], "Si": [[3.141, 3.986, 3.054], [5.896, 6.344, 0.342], [8.525, 2.319, 4.209], [9.713, 5.311, 7.769], [2.579, 7.233, 5.825], [5.333, 4.059, 8.217], [3.361, 3.013, 0.077], [9.923, 0.38, 2.177], [6.875, 6.727, 8.037], [7.122, 7.202, 3.054], [9.338, 4.96, 2.653], [1.065, 7.739, 8.449], [4.493, 1.559, 6.97], [1.838, 1.934, 8.104], [3.173, 7.712, 0.443], [1.752, 6.571, 2.98]], "Ti": [[4.213, 0.334, 1.72], [8.071, 3.771, 10.121]]}}, "structure_relaxed_by_dft": {"cubic_cell_side_angstrom": 10.372, "positions_angstrom": {"Al": [[10.352, 0.746, 6.324], [7.111, 1.558, 8.565], [1.73, 1.515, 3.821], [0.481, 9.14, 4.62], [1.452, 4.26, 5.833], [5.323, 1.991, 4.115], [7.138, 10.176, 3.534], [7.893, 9.484, 6.654], [9.723, 10.352, 9.255], [5.709, 8.196, 5.55]], "O": [[1.57, 2.871, 6.852], [9.351, 1.886, 5.535], [5.673, 5.618, 7.779], [6.784, 9.708, 5.247], [3.008, 5.587, 3.289], [1.627, 7.618, 4.367], [8.524, 0.935, 3.123], [10.268, 8.788, 8.783], [10.343, 9.385, 3.001], [4.409, 1.26, 5.398], [2.523, 5.638, 5.957], [8.278, 0.202, 8.069], [5.684, 0.614, 2.913], [0.475, 0.959, 8.081], [4.574, 3.226, 7.064], [9.563, 9.474, 5.918], [9.073, 4.396, 1.165], [0.44, 5.626, 2.889], [9.735, 0.151, 0.618], [6.58, 4.904, 0.068], [4.282, 6.571, 0.171], [2.027, 3.312, 4.172], [8.351, 6.158, 3.073], [6.299, 7.09, 4.407], [1.621, 8.001, 6.908], [2.017, 2.604, 9.577], [3.903, 9.106, 0.92], [2.101, 7.369, 1.649], [6.153, 6.824, 1.817], [2.313, 7.912, 9.468], [3.023, 0.76, 2.912], [2.815, 3.718, 1.469], [7.58, 8.724, 2.77], [10.258, 4.906, 6.309], [0.471, 6.24, 8.51], [6.643, 7.292, 9.551], [4.001, 7.954, 5.741], [0.509, 1.578, 2.604], [4.289, 3.936, 9.506], [3.159, 1.056, 7.768], [4.172, 1.673, 0.486], [7.904, 1.977, 10.094], [6.738, 8.068, 7.067], [6.965, 2.324, 4.548], [5.754, 0.894, 7.72], [9.346, 4.094, 8.77], [8.327, 6.196, 7.676], [4.562, 3.355, 3.389], [1.252, 0.345, 5.115], [6.76, 3.31, 8.399], [9.127, 3.674, 3.641]], "Si": [[3.148, 3.984, 3.056], [5.907, 6.356, 0.324], [8.523, 2.309, 4.228], [9.716, 5.317, 7.766], [2.581, 7.223, 5.836], [5.328, 4.068, 8.232], [3.339, 3.021, 0.086], [9.925, 0.362, 2.199], [6.86, 6.722, 8.049], [7.121, 7.202, 3.04], [9.321, 4.953, 2.651], [1.055, 7.746, 8.454], [4.494, 1.575, 6.964], [1.849, 1.94, 8.114], [3.17, 7.724, 0.452], [1.748, 6.553, 2.976]], "Ti": [[4.212, 0.346, 1.721], [8.094, 3.786, 10.08]]}}, "run_times": ["a learned potential's quench at 7 K/ps in LAMMPS, 4 melts to a run, 4 runs (399 atoms): 3,642 to 3,796 s each on 4 vCPUs (AMD EPYC).", "a learned potential's quench of 6 small cells in LAMMPS (79 atoms): 213 s on 4 vCPUs (AMD EPYC).", "r²SCAN relaxation, 6 runs (76 to 81 atoms): 23 to 61 s each on 16 vCPUs (AMD EPYC, Intel Xeon).", "r²SCAN single point, 6 runs (76 to 81 atoms): 5 to 10 s each on 16 vCPUs (AMD EPYC, Intel Xeon).", "HSE06 single point, 6 runs (76 to 81 atoms): 12 to 22 s each on 16 vCPUs (AMD EPYC, Intel Xeon)."]}